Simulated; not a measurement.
{"property": "energy of slip along a plane", "host": "BN", "host_structure": "zinc-blende", "slip": "slip by 1/2[1 -1 0] on (1 1 1), in the shuffle set", "condition": "2×10²⁰ free electrons per cm³", "series": ["The slip by 1/2[1 -1 0] on (1 1 1), in the shuffle set in zinc-blende BN, by free carriers"], "definition": "It's the generalised stacking-fault energy: the excess over the perfect crystal, for each unit of area, as the crystal above a plane slips on that below. Its highest value is the unstable fault energy, and isn't a dislocation's Peierls barrier. On the straight path the atoms and the cell relax only along the normal. Its second half mirrors its first. On the free path they also relax sideways, at right angles to the vector. No atom relaxes along the vector, and the plane keeps its smallest cell, so a lower route may exist. The carriers have a uniform background of opposite charge in place of dopants, in the neutral crystal's lattice. The smearing weakens their binding, and a deep level can draw only on the carriers of this short cell.", "method": "r²SCAN, with plane waves and PAW, in a leaning periodic cell of 22 atoms with no vacuum, and one slip plane in its 23 Å. The learned potential PET-MAD mapped 99 shifts, up to 0.9 Å to either side of the straight path, in the unstrained neutral crystal. Its lowest route gave the free path's starts. The plane waves faded out smoothly about a cutoff of 510 eV, with Gaussian smearing of 0.1 eV, and energies are taken to zero width. It was relaxed on 14×14×1 k-points, and its energy is on 32×32×2. The DFT code's search for lower electronic states ran on each final structure, and included magnetic ones. HSE06, PBEsol and LDA repeated the highest points as single points on r²SCAN's structures, at 480, 480 and 480 eV. The structures were scaled by 0.999 for PBEsol and 0.992 for LDA, which brings the pure host to that functional's own volume. HSE06 took the coarser mesh, and its energies add r²SCAN's change from that to the finer one. There is no spin–orbit coupling, and no vibration or temperature. Neighbours are listed out to 1.91 Å, or to 1.22 times the nearest one's distance if that is more.", "known_errors": "The energy of slip hasn't been checked against measurements. Cells half as long again moved six curves' tops by 0.3% on average. A search on a wider grid, with about four times the points, found no lower unbroken path for any of 20 curves drawn at random. The effect of strain or of carriers hasn't been checked against measurements.", "geometry_r2SCAN": {"vector_in_the_printed_cells_ang": [1.276, -2.21, 0.0], "its_length_ang": 2.552, "gap_between_the_atomic_planes_ang": 1.563}, "straight_path": {"highest_energy_mJ_per_m2": {"r2SCAN": 7384, "HSE06": 7659, "PBEsol": 6996, "LDA": 7240}, "agreement": "The methods agree on the sign. They span 663, or 9% of their mean size.", "its_share_of_the_vector": 0.5, "steepest_slope_r2SCAN_GPa": 93.33, "curve_r2SCAN": {"share_of_the_vector": [0.1, 0.2, 0.3, 0.4, 0.5], "energy_mJ_per_m2": [601, 2297, 4617, 6600, 7384], "restoring_stress_GPa": [46.53, 83.6, 91.38, 58.06, 0.0], "expansion_along_the_normal_ang": [0.01, 0.05, 0.14, 0.25, 0.31], "shortest_distance_across_the_plane_ang": ["B–N 1.59", "B–N 1.67", "B–N 1.84", "B–N 2.06", "B–N 2.25"]}, "at_the_highest_point_r2SCAN": {"on_the_coarser_mesh_mJ_per_m2": 7378, "nearest_inequivalent_atoms": [{"element": "B", "height_ang": -3.01, "neighbours_ang": "3 N at 1.560, 1 N at 1.588", "bader_charge_e": 2.25}, {"element": "N", "height_ang": -1.43, "neighbours_ang": "3 B at 1.556, 1 B at 1.588", "bader_charge_e": -2.32}, {"element": "B", "height_ang": -0.93, "neighbours_ang": "3 N at 1.556", "bader_charge_e": 2.13}, {"element": "N", "height_ang": 0.93, "neighbours_ang": "3 B at 1.551", "bader_charge_e": -2.09}, {"element": "B", "height_ang": 1.41, "neighbours_ang": "3 N at 1.551, 1 N at 1.600", "bader_charge_e": 2.26}, {"element": "N", "height_ang": 3.01, "neighbours_ang": "3 B at 1.558, 1 B at 1.600", "bader_charge_e": -2.25}], "cell_ang": [[2.552, 0.0, 0.0], [1.276, 2.21, 0.0], [0.638, 0.368, 23.235]], "atoms_ang": ["N 3.829 2.210 0.622", "B 1.276 0.737 1.134", "N 1.276 0.737 2.710", "B 2.552 1.474 3.221", "N 2.552 1.474 4.796", "B 3.829 2.210 5.309", "N 3.829 2.210 6.884", "B 1.276 0.737 7.395", "N 1.276 0.737 8.983", "B 2.552 1.474 9.483", "N 0.638 0.368 11.334", "B 1.914 1.105 11.818", "N 1.914 1.105 13.418", "B 3.191 1.842 13.923", "N 3.191 1.842 15.506", "B 0.638 0.368 16.014", "N 0.638 0.368 17.594", "B 1.914 1.105 18.103", "N 1.914 1.105 19.682", "B 3.191 1.842 20.192", "N 3.191 1.842 21.770", "B 0.638 0.368 22.280"]}}, "free_path": {"highest_energy_mJ_per_m2": {"r2SCAN": 6898, "HSE06": 7139, "PBEsol": 6490, "LDA": 6710}, "agreement": "The methods agree on the sign. They span 649, or 10% of their mean size.", "its_share_of_the_vector": 0.5, "curve_r2SCAN": {"share_of_the_vector": [0.1, 0.2, 0.3, 0.4, 0.5, 0.6, 0.7, 0.8, 0.9], "energy_mJ_per_m2": [598, 2256, 4471, 6277, 6898, 6277, 4471, 2256, 598], "restoring_stress_GPa": [46.06, 80.85, 85.94, 49.84, 0.0, -49.84, -85.93, -80.86, -46.06], "expansion_along_the_normal_ang": [0.01, 0.04, 0.12, 0.21, 0.26, 0.21, 0.12, 0.04, 0.01], "move_to_the_side_ang": [-0.02, -0.09, -0.17, -0.29, -0.39, -0.29, -0.17, -0.09, -0.02], "shortest_distance_across_the_plane_ang": ["B–N 1.59", "B–N 1.67", "B–N 1.83", "B–N 2.04", "B–N 2.24", "B–N 2.04", "B–N 1.83", "B–N 1.67", "B–N 1.59"]}, "at_the_highest_point_r2SCAN": {"on_the_coarser_mesh_mJ_per_m2": 6892, "nearest_inequivalent_atoms": [{"element": "B", "height_ang": -2.98, "neighbours_ang": "3 N at 1.560, 1 N at 1.585", "bader_charge_e": 2.25}, {"element": "N", "height_ang": -1.39, "neighbours_ang": "1 B at 1.527, 2 B at 1.567, 1 B at 1.585", "bader_charge_e": -2.33}, {"element": "B", "height_ang": -0.9, "neighbours_ang": "1 N at 1.527, 2 N at 1.567", "bader_charge_e": 2.14}, {"element": "N", "height_ang": 0.9, "neighbours_ang": "1 B at 1.540, 2 B at 1.562", "bader_charge_e": -2.1}, {"element": "B", "height_ang": 1.4, "neighbours_ang": "1 N at 1.540, 2 N at 1.562, 1 N at 1.594", "bader_charge_e": 2.26}, {"element": "N", "height_ang": 2.99, "neighbours_ang": "3 B at 1.559, 1 B at 1.594", "bader_charge_e": -2.25}], "cell_ang": [[2.552, 0.0, 0.0], [1.276, 2.21, 0.0], [0.299, 0.172, 23.182]], "atoms_ang": ["N 3.932 2.270 0.652", "B 1.379 0.796 1.164", "N 1.379 0.796 2.739", "B 2.655 1.533 3.251", "N 2.655 1.533 4.825", "B 3.931 2.270 5.339", "N 3.932 2.270 6.912", "B 1.379 0.796 7.425", "N 1.361 0.786 9.010", "B 2.613 1.508 9.502", "N 0.410 0.237 11.307", "B 1.672 0.966 11.802", "N 1.678 0.969 13.396", "B 2.954 1.706 13.903", "N 2.954 1.706 15.484", "B 0.402 0.232 15.993", "N 0.402 0.232 17.572", "B 1.678 0.969 18.082", "N 1.678 0.969 19.660", "B 2.954 1.705 20.170", "N 2.954 1.705 21.747", "B 0.401 0.232 22.258"]}}, "perfect_crystal_r2SCAN": {"space_group": "F-43m (216)", "unstrained_cell_to_which_the_indices_refer": {"a_ang": 3.61, "b_ang": 3.61, "c_ang": 3.61, "alpha": 90.0, "beta": 90.0, "gamma": 90.0}, "bulk_modulus_at_fixed_shape_and_sites_GPa": 391, "unstrained_gap_eV": 5.0, "atoms": [{"element": "N", "neighbours_ang": "4 B at 1.563", "bader_charge_e": -2.26}, {"element": "B", "neighbours_ang": "4 N at 1.563", "bader_charge_e": 2.26}]}, "run_times": ["r²SCAN relaxation of the perfect crystal, in the DFT code (2 atoms): 6 s on 8 vCPUs (AMD EPYC).", "a search of paths of slip on the learned potential PET-MAD (12 atoms): 26 s on 16 vCPUs (AMD EPYC).", "r²SCAN single points of the perfect crystal, in the DFT code (22 atoms): 196 s on 8 vCPUs (Intel Xeon).", "r²SCAN relaxations and single points along a slip, in the DFT code, 3 runs (22 atoms): 218 to 3,027 s each on 16 vCPUs (AMD EPYC, Intel Xeon).", "HSE06 single points on r²SCAN's structures, in the DFT code (22 atoms): 544 s on 16 vCPUs (Intel Xeon).", "PBEsol search for the perfect crystal's volume, in the DFT code (2 atoms): 4 s on 8 vCPUs (AMD EPYC).", "PBEsol single points on r²SCAN's structures, in the DFT code (22 atoms): 155 s on 16 vCPUs (Intel Xeon).", "LDA search for the perfect crystal's volume, in the DFT code (2 atoms): 3 s on 8 vCPUs (AMD EPYC).", "LDA single points on r²SCAN's structures, in the DFT code (22 atoms): 122 s on 16 vCPUs (AMD EPYC)."]}